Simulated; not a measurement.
{"material": "R-3m Sb(0001) on I4/mcm TlInSe₂(110)", "family": "metals on semiconductors and insulators", "design": {"substrate": "TlInSe2", "film": "Sb", "fit": 1}, "method": "One abrupt interface between two stoichiometric slabs in vacuum, at 0 K, with the film strained to the substrate. Indices are on the axes of each space group's standard setting. Each crystal was relaxed beforehand in r²SCAN+rVV10 in VASP. The learned potential PET-MAD ranked its faces and endings, and with D3 chose the arrangement, and but for magnetic metals and some other magnets set the film's thinning and inner displacements and each slab's far face, which DFT holds as they are. r²SCAN+rVV10 in our DFT code (PAW, 480 eV, dipole correction) relaxed up to 6 Å on each side of the interface, and the same atoms of each slab alone, for up to three pairs of endings. The values are those of the pair with the highest work of separation less the cost of its two cuts, which is the potential's less what the bare slabs gain in DFT. Band edges are those of the unstrained bulk crystals in HSE06, plus any spin–orbit shift, lined up by the atoms' potentials in each slab's middle, and followed to the interface along any field there. The spin–orbit shifts of TlInSe₂ are HSE06's own, on that build. They're how far the whole zone's edges move, against the mean potential, when the coupling is turned on.", "check_against_measurements": {"summary": "The barriers were compared with published measurements on 249 pairs, whatever face was measured and with a pair's two barriers related by its measured gap, and were 0.45 eV off for electrons and 0.53 for holes (root mean square), with the largest misses on wide gaps. Their differences between two substrates under one metal beat predicting none, though for electrons only narrowly without the gaps of over 5 eV, but those between two metals on one substrate didn't: they were 0.44 eV off against 0.38, though 70% of those measured at 0.2 eV or more had the right sign. The works were compared with those of 62 pairs, mostly from liquid drops on ceramics or glass and then raised by 28% (the median by which the solid metals' calculated surface energies exceed their liquids' measured surface tensions), and were 0.76 J/m² too high on average, most of all on nitrides, SiC and diamond, and their differences were worse than predicting none (1.04 against 0.54 J/m²). The dipole is unchecked. Where two metals' barriers were calculated to differ by 0.65 eV or more, the measured difference was typically a third of that, so a ranking of metals is the calculation's, and may not hold in real contacts. The 25 electron barriers that were calculated at 0.6 eV or less, with 1.5 eV or more for holes, were 0.5 eV too low on average. About a fifth of the library was added after this comparison: most of its magnets, ordered alloys and semimetals, every crystal of over 24 atoms, and those with Pr, Nd or a noble gas. Eleven electron barriers with those metals, seven of them Cr's, were then 0.77 eV off, or 0.43 without Cr on BN, which was 2.2 eV too low. Three more were stopped unfinished.", "properties": {"electron barrier": {"bar": "missed, with an error in a change of substrate of 0.63 eV, against a bar of 0.40 and 1.31 for predicting no change", "least_change_taken_as_resolved": "0.65 eV"}, "hole barrier": {"bar": "missed, with an error in a change of substrate of 0.80 eV, against a bar of 0.40 and 1.71 for predicting no change", "least_change_taken_as_resolved": "0.8 eV"}}, "failed": {"a barrier's change between two metals on one substrate": "an error of 0.44 eV, against a bar of 0.40 and 0.38 for predicting no change", "work of separation": "an error in a change of 1.04 J/m², against a bar of 0.45 and 0.54 for predicting no change"}}, "known_limit": "Against measurements of liquid metals on crystals with a gap, this method's works of separation did worse than predicting no change. They are those of ideal, clean faces, and can be many times the measured ones, above all on diamond, SiC and nitrides.", "warnings": ["Nothing tests how far the two crystals would react in time, or whether this interface could be grown. Other faces, endings or oxygen contents can give very different values."], "caution": "Some of these results are doubtful; see the notes after them.", "substrate": {"formula": "TlInSe2", "space_group": "I4/mcm", "lattice_lengths_A": [8.07, 8.07, 6.866], "face": "(110)", "cells_in_the_ending": 1, "outer_planes_before_relaxing": "Tl, Se at 0.9 Å, In₂Se₂ at 2.9 Å (the cut goes through a plane of Tl₂, and leaves it partly filled, with Tl)", "on_the_relaxed_bare_face": "each element's outermost atom lies at a depth of 0.0 Å for Tl, 0.5 Å for Se and 2.5 Å for In", "hse06_gap_eV": 0.9, "r2scan_rvv10_gap_without_spin_orbit_coupling_eV": 0.93, "spin_orbit_coupling_included": true, "bare_ionisation_energy_eV": 4.58, "bare_electron_affinity_eV": 3.68}, "film": {"formula": "Sb", "space_group": "R-3m", "lattice_lengths_A": [4.33, 4.33, 11.337], "face": "(0001)", "cells_in_the_ending": 1, "outer_planes_before_relaxing": "Sb, Sb at 1.5 Å", "note": "The lattice lengths are the unstrained crystal's, and the bare levels the strained film's.", "bare_work_function_eV": 4.48}, "fit": "7 cells of Sb(0001) on 3 of TlInSe₂(110), with [5-4-10] along [1-10], in 117.5 Å² and 152 atoms; the film is strained by +3.8% and −0.4% in the plane and −2.4% along its normal", "values": {"electron_barrier_eV": 0.45, "hole_barrier_eV": 0.45, "work_of_separation_J_per_m2": 0.28, "shortest_distance_across_A": 3.41, "interface_dipole_eV": 0.36}, "standard_errors": {}, "definitions": {"electron_barrier_eV": "The substrate's conduction edge less the Fermi level.", "hole_barrier_eV": "The Fermi level less the substrate's valence edge.", "work_of_separation_J_per_m2": "The energy to part the interface into two relaxed slabs, with the film still strained.", "shortest_distance_across_A": "The shortest distance between an atom of the substrate and one of the film.", "interface_dipole_eV": "How far joining raises the film's levels against the substrate's, from where a common vacuum level puts them."}, "search": ["the learned potential PET-MAD, with D3's dispersion, relaxed 32 placings, and has a work of separation of 0.28 J/m² for this one", "TlInSe₂ ends, before relaxing and in one cell of its face, in Tl, Se at 0.9 Å, In₂Se₂ at 2.9 Å (the cut goes through a plane of Tl₂, and leaves it partly filled, with Tl)", "Sb ends, before relaxing and in one cell of its face, in Sb, Sb at 1.5 Å"], "other_endings": [], "bonding": "shortest distance across 3.41 Å (Sb–Tl, the film's atom first); contacts within 1.17 times their covalent radii and 0.7 Å of both atoms' shortest: none", "structure": {"cell_A": [[-9.779, 5.884, 0.0], [-0.42, -11.767, 0.0], [0.0, 0.0, 50.4]], "symbols": "Tl Se In In Se Se Se Tl Tl Se In In Se Se Se Tl Tl Se In In Se Se Se Tl Tl Se In In Se Se Se Tl Tl Se In In Se Se Se Tl Tl Se In In Se Se Se Tl Tl Se In In Se Se Se Tl Tl Se In In Se Se Se Tl Tl Se In In Se Se Se Tl Tl Se In In Se Se Se Tl Tl Se In In Se Se Se Tl Tl Se In In Se Se Se Tl Sb Sb Sb Sb Sb Sb Sb Sb Sb Sb Sb Sb Sb Sb Sb Sb Sb Sb Sb Sb Sb Sb Sb Sb Sb Sb Sb Sb Sb Sb Sb Sb Sb Sb Sb Sb Sb Sb Sb Sb Sb Sb Sb Sb Sb Sb Sb Sb Sb Sb Sb Sb Sb Sb Sb Sb", "substrate_atoms": 96, "positions_from_the_learned_potential_A": [[-0.9, -1.53, 6.54], [-9.1, 1.46, 7.05], [-0.29, -5.82, 9.02], [-5.03, -3.01, 9.03], [-5.94, -0.54, 9.05], [-2.5, -2.42, 9.06], [-9.11, 1.46, 11.02], [-2.65, -4.41, 11.92], [-0.88, -1.47, 11.92], [-4.21, -1.47, 12.79], [-5.1, -2.94, 14.77], [-0.21, -5.88, 14.77], [-1.02, -3.39, 14.77], [-7.41, 0.45, 14.77], [-4.21, -1.47, 16.75], [-0.88, -1.47, 17.62], [-2.65, -4.41, 17.62], [-9.1, 1.47, 18.5], [-0.21, -5.88, 20.48], [-8.22, 2.94, 20.48], [-5.91, -0.45, 20.48], [-2.52, -2.49, 20.48], [-9.1, 1.47, 22.46], [-2.65, -4.41, 23.33], [-0.88, -1.47, 23.33], [-4.27, -1.49, 24.24], [-5.13, -2.88, 26.32], [-0.32, -5.83, 26.27], [-1.06, -3.36, 26.24], [-7.49, 0.45, 26.2], [-3.98, -1.47, 28.18], [-4.23, -6.83, 28.75], [-4.44, -7.41, 6.54], [-2.44, 1.46, 7.05], [-3.41, 0.06, 9.02], [-8.15, 2.87, 9.03], [-9.06, 5.35, 9.05], [-6.04, -8.3, 9.06], [-2.45, 1.46, 11.02], [-5.77, 1.47, 11.92], [-4.42, -7.35, 11.92], [-7.33, 4.41, 12.79], [-8.22, 2.94, 14.77], [-3.33, 0.0, 14.77], [-4.14, 2.49, 14.77], [-0.75, 0.45, 14.77], [-7.75, -7.35, 16.75], [-4.42, -7.35, 17.62], [-5.77, 1.47, 17.62], [-2.44, 1.47, 18.5], [-3.33, 0.0, 20.48], [-1.98, -8.83, 20.48], [-9.03, 5.43, 20.48], [-5.64, 3.39, 20.48], [-2.86, -10.3, 22.46], [-5.77, 1.47, 23.33], [-4.42, -7.35, 23.33], [-7.36, 4.39, 24.17], [-8.3, 2.95, 26.18], [-3.23, -0.06, 26.15], [-4.14, 2.43, 26.26], [-1.11, -11.27, 26.06], [-7.24, 4.35, 28.12], [-5.79, 1.09, 28.68], [-7.56, -1.53, 6.54], [-5.98, -4.42, 7.05], [-6.95, -5.82, 9.02], [-1.91, -8.9, 9.03], [-2.82, -6.42, 9.05], [-9.16, -2.42, 9.06], [-5.99, -4.42, 11.02], [-9.31, -4.41, 11.92], [-7.54, -1.47, 11.92], [-1.09, -7.35, 12.79], [-1.98, -8.83, 14.77], [-6.87, -5.88, 14.77], [-7.68, -3.39, 14.77], [-4.29, -5.43, 14.77], [-1.09, -7.35, 16.75], [-7.54, -1.47, 17.62], [-9.31, -4.41, 17.62], [-5.98, -4.41, 18.5], [-6.87, -5.88, 20.48], [-5.1, -2.94, 20.48], [-2.79, -6.33, 20.48], [-9.18, -2.49, 20.48], [-5.98, -4.41, 22.46], [-9.31, -4.41, 23.33], [-7.54, -1.47, 23.33], [-1.08, -7.31, 24.21], [-2.0, -8.81, 26.12], [-6.86, -5.91, 26.11], [-7.68, -3.43, 26.3], [-4.3, -5.38, 26.1], [-1.22, -7.39, 28.16], [-9.4, -4.77, 28.66], [-2.5, -7.47, 43.86], [-9.91, -2.43, 42.39], [-2.04, -9.99, 40.1], [-9.44, -4.94, 38.64], [-9.84, -2.42, 36.44], [-1.99, -9.99, 34.98], [-2.32, -7.42, 32.68], [-9.7, -2.41, 31.28], [-7.97, -0.75, 43.86], [-5.6, -1.59, 42.39], [-7.51, -3.26, 40.1], [-5.13, -4.1, 38.64], [-5.53, -1.58, 36.44], [-7.46, -3.26, 34.99], [-7.81, -0.7, 32.77], [-5.49, -1.58, 31.26], [-9.55, -4.95, 43.86], [-7.18, -5.79, 42.39], [-8.66, 4.3, 40.1], [-6.29, 3.46, 38.64], [-7.11, -5.78, 36.44], [-8.62, 4.3, 34.97], [-9.37, -4.95, 32.75], [-6.99, -5.75, 31.23], [-3.66, 0.09, 43.86], [-1.29, -0.75, 42.39], [-3.19, -2.42, 40.1], [-0.82, -3.26, 38.64], [-1.22, -0.74, 36.44], [-3.15, -2.41, 34.97], [-3.49, 0.07, 32.69], [-1.1, -0.71, 31.2], [-5.23, -4.11, 43.86], [-2.86, -4.95, 42.39], [-4.77, -6.62, 40.1], [-2.4, -7.47, 38.64], [-2.79, -4.94, 36.44], [-4.72, -6.61, 34.97], [-5.06, -4.1, 32.72], [-2.7, -4.91, 31.2], [-6.39, 3.46, 43.86], [-4.44, -9.16, 42.39], [-5.93, 0.94, 40.1], [-3.55, 0.1, 38.64], [-4.37, -9.14, 36.44], [-5.89, 0.94, 34.97], [-6.22, 3.45, 32.64], [-4.24, -9.18, 31.23], [-0.92, -3.27, 43.86], [-8.33, 1.77, 42.39], [-0.46, -5.78, 40.1], [-7.86, -0.74, 38.64], [-8.26, 1.79, 36.44], [-0.42, -5.78, 34.98], [-0.76, -3.22, 32.67], [-8.18, 1.77, 31.2]], "relaxed_positions_A": [[-0.9, -1.53, 6.54], [-9.1, 1.46, 7.05], [-0.29, -5.82, 9.02], [-5.03, -3.01, 9.03], [-5.94, -0.54, 9.05], [-2.5, -2.42, 9.06], [-9.11, 1.46, 11.02], [-2.65, -4.41, 11.92], [-0.88, -1.47, 11.92], [-4.21, -1.47, 12.79], [-5.1, -2.94, 14.77], [-0.21, -5.88, 14.77], [-1.02, -3.39, 14.77], [-7.41, 0.45, 14.77], [-4.21, -1.47, 16.75], [-0.88, -1.47, 17.62], [-2.65, -4.41, 17.62], [-9.1, 1.47, 18.5], [-0.21, -5.88, 20.48], [-8.22, 2.94, 20.48], [-5.91, -0.45, 20.48], [-2.52, -2.49, 20.48], [-9.1, 1.47, 22.46], [-2.65, -4.41, 23.33], [-0.88, -1.47, 23.33], [-4.26, -1.5, 24.22], [-5.12, -2.88, 26.3], [-0.31, -5.84, 26.24], [-1.06, -3.36, 26.23], [-7.48, 0.45, 26.19], [-4.01, -1.46, 28.17], [-4.19, -6.81, 28.75], [-4.44, -7.41, 6.54], [-2.44, 1.46, 7.05], [-3.41, 0.06, 9.02], [-8.15, 2.87, 9.03], [-9.06, 5.35, 9.05], [-6.04, -8.3, 9.06], [-2.45, 1.46, 11.02], [-5.77, 1.47, 11.92], [-4.42, -7.35, 11.92], [-7.33, 4.41, 12.79], [-8.22, 2.94, 14.77], [-3.33, 0.0, 14.77], [-4.14, 2.49, 14.77], [-0.75, 0.45, 14.77], [-7.75, -7.35, 16.75], [-4.42, -7.35, 17.62], [-5.77, 1.47, 17.62], [-2.44, 1.47, 18.5], [-3.33, 0.0, 20.48], [-1.98, -8.83, 20.48], [-9.03, 5.43, 20.48], [-5.64, 3.39, 20.48], [-2.86, -10.3, 22.46], [-5.77, 1.47, 23.33], [-4.42, -7.35, 23.33], [-7.36, 4.39, 24.15], [-8.3, 2.96, 26.16], [-3.24, -0.06, 26.14], [-4.14, 2.43, 26.26], [-1.11, -11.28, 26.07], [-7.25, 4.35, 28.1], [-5.82, 1.09, 28.68], [-7.56, -1.53, 6.54], [-5.98, -4.42, 7.05], [-6.95, -5.82, 9.02], [-1.91, -8.9, 9.03], [-2.82, -6.42, 9.05], [-9.16, -2.42, 9.06], [-5.99, -4.42, 11.02], [-9.31, -4.41, 11.92], [-7.54, -1.47, 11.92], [-1.09, -7.35, 12.79], [-1.98, -8.83, 14.77], [-6.87, -5.88, 14.77], [-7.68, -3.39, 14.77], [-4.29, -5.43, 14.77], [-1.09, -7.35, 16.75], [-7.54, -1.47, 17.62], [-9.31, -4.41, 17.62], [-5.98, -4.41, 18.5], [-6.87, -5.88, 20.48], [-5.1, -2.94, 20.48], [-2.79, -6.33, 20.48], [-9.18, -2.49, 20.48], [-5.98, -4.41, 22.46], [-9.31, -4.41, 23.33], [-7.54, -1.47, 23.33], [-1.09, -7.31, 24.19], [-1.99, -8.82, 26.11], [-6.86, -5.91, 26.1], [-7.68, -3.43, 26.3], [-4.29, -5.39, 26.11], [-1.21, -7.4, 28.15], [-9.38, -4.74, 28.68], [-2.51, -7.47, 43.86], [-9.92, -2.43, 42.4], [-2.04, -9.98, 40.1], [-9.45, -4.94, 38.64], [-9.85, -2.41, 36.44], [-2.01, -9.99, 34.97], [-2.32, -7.41, 32.69], [-9.69, -2.4, 31.29], [-7.98, -0.74, 43.86], [-5.61, -1.59, 42.4], [-7.51, -3.26, 40.1], [-5.14, -4.1, 38.64], [-5.54, -1.57, 36.44], [-7.48, -3.27, 34.98], [-7.8, -0.68, 32.8], [-5.5, -1.59, 31.26], [-9.55, -4.94, 43.86], [-7.18, -5.79, 42.4], [-8.67, 4.31, 40.1], [-6.29, 3.47, 38.64], [-7.11, -5.77, 36.44], [-8.63, 4.3, 34.97], [-9.38, -4.95, 32.76], [-7.0, -5.73, 31.22], [-3.66, 0.1, 43.86], [-1.29, -0.75, 42.4], [-3.2, -2.42, 40.1], [-0.83, -3.26, 38.64], [-1.22, -0.73, 36.44], [-3.16, -2.42, 34.97], [-3.49, 0.07, 32.7], [-1.11, -0.71, 31.18], [-5.24, -4.1, 43.86], [-2.87, -4.95, 42.4], [-4.78, -6.62, 40.1], [-2.4, -7.46, 38.64], [-2.8, -4.93, 36.44], [-4.74, -6.62, 34.97], [-5.06, -4.09, 32.74], [-2.7, -4.89, 31.19], [-6.4, 3.46, 43.86], [-4.45, -9.15, 42.4], [-5.94, 0.95, 40.1], [-3.56, 0.1, 38.64], [-4.38, -9.14, 36.44], [-5.91, 0.94, 34.97], [-6.21, 3.46, 32.62], [-4.23, -9.19, 31.2], [-0.93, -3.26, 43.86], [-8.34, 1.77, 42.4], [-0.47, -5.78, 40.1], [-7.87, -0.74, 38.64], [-8.27, 1.79, 36.44], [-0.44, -5.79, 34.97], [-0.75, -3.21, 32.69], [-8.19, 1.77, 31.19]], "largest_force_eV_per_A": 0.024}, "notes_on_the_results": {"warnings": ["TlInSe₂'s bare levels, and so the dipole, are those of its partly filled plane, and may be far from a real surface's. So may the line-up, where the crystals hardly bond.", "Sb has few states at its Fermi level, which its faces, strain or doping can therefore move, and it's calculated without spin–orbit coupling.", "The joined cell has rearranged, moving an atom of Tl in TlInSe₂ by 2.9 Å, and another search could end elsewhere.", "The comparison with measurements had no search of the whole zone, and took every spin–orbit shift from r²SCAN, so it doesn't test how the edges of TlInSe₂ are found here."]}, "run_times": ["structure search with the learned potential PET-MAD and D3 (152 atoms): 135 s on 16 vCPUs (Intel Xeon).", "r²SCAN+rVV10 potentials and edges of a bulk crystal in our DFT code (8 atoms): 6 s on 16 vCPUs (AMD EPYC).", "HSE06 band edges of a bulk crystal in our DFT code (8 atoms): 34 s on 16 vCPUs (Intel Xeon).", "r²SCAN+rVV10 relaxation of a slab in our DFT code, 3 runs (56 to 152 atoms): 79 to 980 s each on 16 vCPUs (AMD EPYC, Intel Xeon).", "r²SCAN+rVV10 single point of a slab in our DFT code, 2 runs (96 to 152 atoms): 155 to 785 s each on 60 vCPUs (Intel Xeon).", "r²SCAN+rVV10 single point of a slab in our DFT code (56 atoms): 97 s on 16 vCPUs (AMD EPYC).", "HSE06 band edges of TlInSe₂, at listed points and over the zone, in our DFT code (8 atoms): 14 s on 16 vCPUs (AMD EPYC).", "HSE06 band edges of TlInSe₂ over the zone, without and with spin–orbit coupling, each started from r²SCAN, in our DFT code (8 atoms): 82 s on 16 vCPUs (Intel Xeon)."]}